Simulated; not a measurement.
{"material": "I-42d CdSnP₂(100) on Fm-3m RbI(100)", "family": "junctions of semiconductors and insulators", "design": {"substrate": "RbI", "film": "CdSnP2", "fit": 1}, "method": "One abrupt interface between two stoichiometric slabs in vacuum, at 0 K, with the film strained to the substrate. Indices are on the axes of each space group's standard setting. Each crystal was relaxed beforehand in r²SCAN+rVV10 in VASP. The learned potential PET-MAD ranked its faces and endings, and with D3 chose the arrangement, and but for magnetic metals and some other magnets set the film's thinning and inner displacements and each slab's far face, which DFT holds as they are. r²SCAN+rVV10 in our DFT code (PAW, 480 eV, dipole correction) relaxed up to 6 Å on each side of the interface, and the same atoms of each slab alone, for up to three pairs of endings. The values are those of the pair with the highest work of separation less the cost of its two cuts, which is the potential's less what the bare slabs gain in DFT. Band edges are those of the unstrained bulk crystals in HSE06, plus any spin–orbit shift from r²SCAN in VASP, lined up by the atoms' potentials in each slab's middle, and followed to the interface along any field there.", "check_against_measurements": {"summary": "The valence offsets were compared with published measurements on 103 pairs, whatever face was measured, and the conduction offsets on 40, many of them derived from measured gaps. They were 0.91 and 0.93 eV off (root mean square). Half of the valence offsets were within 0.38 eV, but 19 missed by over 1 eV, and the worst by 3.9 eV. Sorted afterwards, those with a face that is said to be made neutral by a partly filled plane, or with a warning of a field, did no better than predicting no change, and those with a gap of over 6 eV were about 1.2 eV off. The work and the dipole are unchecked. About a fifth of the library was added after this comparison: most of its magnets, ordered alloys and semimetals, every crystal of over 24 atoms, and those with Pr, Nd or a noble gas.", "properties": {"valence offset": {"bar": "missed, with a mean error in a change of 0.92 eV, against a bar of 0.35 and 1.76 for predicting no change", "least_change_taken_as_resolved": "0.95 eV"}, "conduction offset": {"bar": "missed, with a mean error in a change of 0.70 eV, against a bar of 0.35 and 1.42 for predicting no change", "least_change_taken_as_resolved": "0.95 eV"}}}, "warnings": ["Nothing tests how far the two crystals would react in time, or whether this interface could be grown. Other faces, endings or oxygen contents can give very different values."], "caution": "Some of these results are doubtful; see the notes after them.", "substrate": {"formula": "RbI", "space_group": "Fm-3m", "lattice_lengths_A": [7.315, 7.315, 7.315], "face": "(100)", "cells_in_the_ending": 1, "outer_planes_before_relaxing": "RbI, RbI at 3.7 Å", "on_the_relaxed_bare_face": "each element's outermost atom lies at a depth of 0.0 Å for I and 0.1 Å for Rb", "hse06_gap_eV": 4.61, "r2scan_rvv10_gap_without_spin_orbit_coupling_eV": 4.42, "spin_orbit_coupling_included": true, "bare_ionisation_energy_eV": 5.89, "bare_electron_affinity_eV": 1.29}, "film": {"formula": "CdSnP2", "space_group": "I-42d", "lattice_lengths_A": [5.911, 5.911, 11.564], "face": "(100)", "cells_in_the_ending": 1, "outer_planes_before_relaxing": "P₂, Cd₂Sn₂ at 1.5 Å, P₄ at 3.0 Å (the cut goes through a plane of P₄, and leaves it partly filled, with P₂)", "on_the_relaxed_bare_face": "each element's outermost atom lies at a depth of 0.0 Å for P, 1.5 Å for Sn and 1.7 Å for Cd", "note": "The lattice lengths are the unstrained crystal's, and the bare levels the strained film's.", "hse06_gap_eV": 1.2, "r2scan_rvv10_gap_without_spin_orbit_coupling_eV": 0.82, "spin_orbit_coupling_included": true, "bare_ionisation_energy_eV": 5.46, "bare_electron_affinity_eV": 4.26}, "fit": "2 cells of CdSnP₂(100) on 5 of RbI(100), with [010] along [01-3], in 133.8 Å² and 178 atoms; the film is strained by +0.0% and −2.2% in the plane and +1.4% along its normal", "values": {"valence_offset_eV": 1.45, "conduction_offset_eV": -1.96, "work_of_separation_J_per_m2": 0.21, "shortest_distance_across_A": 2.9, "interface_dipole_eV": 1.01, "alignment": "straddling (type I), with the lower conduction edge in CdSnP₂ and the higher valence edge in CdSnP₂"}, "standard_errors": {}, "definitions": {"valence_offset_eV": "The film's valence edge less the substrate's.", "conduction_offset_eV": "The film's conduction edge less the substrate's.", "work_of_separation_J_per_m2": "The energy to part the interface into two relaxed slabs, with the film still strained.", "shortest_distance_across_A": "The shortest distance between an atom of the substrate and one of the film.", "interface_dipole_eV": "How far joining raises the film's levels against the substrate's, from where a common vacuum level puts them."}, "search": ["the learned potential PET-MAD, with D3's dispersion, relaxed 32 placings, and has a work of separation of 0.24 J/m² for this one", "RbI ends, before relaxing and in one cell of its face, in RbI, RbI at 3.7 Å", "CdSnP₂ ends, before relaxing and in one cell of its face, in P₂, Cd₂Sn₂ at 1.5 Å, P₄ at 3.0 Å (the cut goes through a plane of P₄, and leaves it partly filled, with P₂)"], "other_endings": [], "bonding": "shortest distance across 2.90 Å (Cd–I, the film's atom first); contacts within 1.17 times their covalent radii and 0.7 Å of both atoms' shortest: Cd–I 0.7 per nm² at 2.90 Å, P–Rb 3.0 per nm² at 3.36–3.73 Å", "structure": {"cell_A": [[5.173, 10.345, 0.0], [-10.345, 5.173, 0.0], [0.0, 0.0, 56.0]], "symbols": "Rb I Rb I Rb I Rb I Rb I Rb I Rb I Rb I Rb I Rb I Rb I Rb I Rb I Rb I Rb I Rb I Rb I Rb I Rb I Rb I Rb I Rb I Rb I Rb I Rb I P P Cd Cd Sn Sn P P P P Cd Cd Sn Sn P P P P Cd Cd Sn Sn P P P P Cd Cd Sn Sn P P P P Cd Cd Sn Sn P P P P Cd Cd Sn Sn P P P P Cd Cd Sn Sn P P P P Cd Cd Sn Sn P P P P Cd Cd Sn Sn P P P P Cd Cd Sn Sn P P P P Cd Cd Sn Sn P P P P Cd Cd Sn Sn P P P P Cd Cd Sn Sn P P P P Cd Cd Sn Sn P P P P Cd Cd Sn Sn P P P P Cd Cd Sn Sn P P", "substrate_atoms": 50, "positions_from_the_learned_potential_A": [[-5.17, 5.18, 7.3], [-2.59, 7.76, 7.28], [-2.58, 7.77, 10.94], [-0.0, 5.17, 10.95], [-5.17, 5.17, 14.61], [-2.59, 7.76, 14.61], [-2.6, 7.71, 18.2], [-5.2, 5.11, 18.31], [-5.3, 4.99, 22.08], [-2.43, 7.7, 21.67], [-5.17, 10.35, 7.3], [-2.59, 12.94, 7.28], [-2.58, 12.94, 10.94], [-0.0, 10.35, 10.95], [-5.17, 10.35, 14.61], [-2.59, 12.93, 14.61], [-2.61, 12.84, 18.08], [-5.27, 10.26, 18.25], [-5.16, 10.08, 21.92], [-2.86, 12.73, 21.44], [0.0, 0.0, 7.3], [-7.76, 7.76, 7.28], [-7.75, 7.77, 10.94], [-5.18, 5.17, 10.95], [0.0, 0.0, 14.61], [-7.76, 7.76, 14.61], [-7.81, 7.65, 18.36], [5.1, 10.26, 18.37], [-5.12, 15.34, 22.18], [-7.91, 7.68, 22.08], [0.0, 5.18, 7.3], [2.59, 7.76, 7.28], [2.6, 7.77, 10.94], [-5.18, 10.35, 10.95], [0.0, 5.17, 14.61], [2.59, 7.76, 14.61], [2.56, 7.69, 18.19], [0.03, 5.13, 18.39], [-0.09, 5.13, 22.22], [2.56, 7.64, 23.62], [0.0, 10.35, 7.3], [-2.59, 2.59, 7.28], [-2.58, 2.6, 10.94], [5.17, 10.35, 10.95], [0.0, 10.35, 14.61], [-2.59, 2.59, 14.61], [-2.58, 2.57, 18.39], [0.04, 10.29, 18.3], [-0.12, 10.39, 22.04], [-2.53, 2.45, 22.13], [0.98, 6.98, 48.72], [3.06, 7.67, 48.65], [-2.39, 13.44, 46.85], [-0.4, 8.3, 47.04], [3.32, 9.99, 47.23], [-6.01, 10.95, 47.28], [2.51, 5.5, 45.58], [-4.14, 11.98, 45.81], [1.29, 9.63, 45.75], [-2.64, 8.21, 45.78], [1.9, 7.59, 44.27], [-4.59, 13.9, 44.18], [-3.29, 10.18, 44.27], [0.58, 11.46, 44.23], [-1.36, 10.78, 42.8], [-0.06, 6.88, 42.74], [-5.23, 9.51, 42.74], [3.82, 8.19, 42.68], [-1.98, 12.72, 41.25], [-0.72, 8.84, 41.25], [3.16, 10.14, 41.24], [-5.87, 11.42, 41.24], [2.52, 5.61, 39.81], [-3.94, 12.05, 39.75], [1.23, 9.51, 39.75], [-2.64, 8.19, 39.69], [1.9, 7.55, 38.25], [-4.6, 14.02, 38.26], [-3.31, 10.14, 38.24], [0.6, 11.42, 38.24], [-1.36, 10.78, 36.81], [-0.06, 6.88, 36.75], [-5.23, 9.51, 36.75], [3.82, 8.19, 36.69], [-1.98, 12.72, 35.26], [-0.72, 8.84, 35.26], [3.16, 10.14, 35.25], [-5.87, 11.42, 35.25], [2.52, 5.61, 33.81], [-3.94, 12.05, 33.76], [1.23, 9.51, 33.76], [-2.64, 8.19, 33.69], [1.9, 7.55, 32.26], [-4.6, 14.02, 32.26], [-3.31, 10.14, 32.25], [0.6, 11.42, 32.25], [-1.36, 10.78, 30.82], [-0.06, 6.88, 30.76], [-5.23, 9.51, 30.76], [3.82, 8.19, 30.7], [-2.04, 12.68, 29.26], [-0.59, 8.9, 29.34], [3.13, 10.09, 29.21], [-5.93, 11.41, 29.26], [2.5, 5.63, 27.68], [-4.03, 11.94, 27.76], [1.18, 9.6, 27.67], [-2.52, 8.25, 27.92], [1.29, 7.47, 26.24], [-3.97, 14.09, 26.49], [-3.08, 10.09, 26.32], [0.88, 11.77, 26.33], [-1.38, 11.72, 24.96], [-4.67, 8.58, 24.87], [-1.6, 1.8, 48.72], [0.47, 2.5, 48.65], [-4.98, 8.27, 46.85], [-2.98, 3.12, 47.04], [0.74, 4.82, 47.23], [-8.59, 5.78, 47.28], [-0.08, 0.33, 45.58], [-6.73, 6.81, 45.81], [-1.29, 4.46, 45.75], [-5.23, 3.04, 45.78], [-0.69, 2.41, 44.27], [-7.18, 8.73, 44.18], [-5.88, 5.01, 44.27], [-2.01, 6.28, 44.23], [-3.94, 5.61, 42.8], [-2.64, 1.7, 42.74], [-7.82, 4.34, 42.74], [1.24, 3.02, 42.68], [-4.56, 7.55, 41.25], [-3.31, 3.67, 41.25], [0.57, 4.96, 41.24], [-8.45, 6.25, 41.24], [-0.06, 0.43, 39.81], [-6.52, 6.88, 39.75], [-1.35, 4.34, 39.75], [-5.23, 3.02, 39.69], [-0.68, 2.37, 38.25], [-7.19, 8.84, 38.26], [-5.89, 4.96, 38.24], [-1.99, 6.25, 38.24], [-3.94, 5.61, 36.81], [-2.64, 1.7, 36.75], [-7.82, 4.34, 36.75], [1.24, 3.02, 36.69], [-4.56, 7.55, 35.26], [-3.31, 3.67, 35.26], [0.57, 4.96, 35.25], [-8.45, 6.25, 35.25], [-0.06, 0.43, 33.81], [-6.52, 6.88, 33.76], [-1.35, 4.34, 33.76], [-5.23, 3.02, 33.69], [-0.68, 2.37, 32.26], [-7.19, 8.84, 32.26], [-5.89, 4.96, 32.25], [-1.99, 6.25, 32.25], [-3.94, 5.61, 30.82], [-2.64, 1.7, 30.76], [-7.82, 4.34, 30.76], [1.24, 3.02, 30.7], [-4.59, 7.53, 29.24], [-3.15, 3.75, 29.35], [0.57, 4.94, 29.21], [-8.52, 6.24, 29.27], [-0.09, 0.43, 27.7], [-6.62, 6.79, 27.79], [-1.37, 4.52, 27.67], [-5.13, 3.08, 28.01], [-1.56, 2.26, 26.59], [-6.6, 8.94, 26.48], [-5.66, 4.93, 26.41], [-1.63, 6.64, 26.21], [-3.99, 6.48, 24.98], [-2.04, 13.84, 24.86]], "relaxed_positions_A": [[-5.17, 5.18, 7.3], [-2.59, 7.76, 7.28], [-2.58, 7.77, 10.94], [-0.0, 5.17, 10.95], [-5.17, 5.17, 14.61], [-2.59, 7.76, 14.61], [-2.6, 7.71, 18.2], [-5.19, 5.11, 18.3], [-5.29, 5.0, 22.03], [-2.43, 7.67, 21.7], [-5.17, 10.35, 7.3], [-2.59, 12.94, 7.28], [-2.58, 12.94, 10.94], [-0.0, 10.35, 10.95], [-5.17, 10.35, 14.61], [-2.59, 12.93, 14.61], [-2.61, 12.85, 18.08], [-5.27, 10.26, 18.24], [-5.17, 10.07, 21.89], [-2.87, 12.72, 21.46], [0.0, 0.0, 7.3], [-7.76, 7.76, 7.28], [-7.75, 7.77, 10.94], [-5.18, 5.17, 10.95], [0.0, 0.0, 14.61], [-7.76, 7.76, 14.61], [-7.81, 7.64, 18.37], [5.09, 10.26, 18.37], [-5.15, 15.36, 22.15], [-7.89, 7.66, 22.11], [0.0, 5.18, 7.3], [2.59, 7.76, 7.28], [2.6, 7.77, 10.94], [-5.18, 10.35, 10.95], [0.0, 5.17, 14.61], [2.59, 7.76, 14.61], [2.57, 7.7, 18.19], [0.03, 5.13, 18.39], [-0.06, 5.1, 22.19], [2.53, 7.65, 23.61], [0.0, 10.35, 7.3], [-2.59, 2.59, 7.28], [-2.58, 2.6, 10.94], [5.17, 10.35, 10.95], [0.0, 10.35, 14.61], [-2.59, 2.59, 14.61], [-2.58, 2.57, 18.4], [0.05, 10.29, 18.29], [-0.13, 10.38, 22.01], [-2.55, 2.45, 22.18], [0.97, 6.98, 48.72], [3.04, 7.68, 48.64], [-2.4, 13.45, 46.85], [-0.41, 8.3, 47.03], [3.31, 10.0, 47.22], [-6.02, 10.96, 47.27], [2.5, 5.5, 45.58], [-4.15, 11.98, 45.8], [1.28, 9.64, 45.75], [-2.65, 8.22, 45.78], [1.89, 7.59, 44.26], [-4.61, 13.91, 44.17], [-3.3, 10.19, 44.26], [0.56, 11.46, 44.22], [-1.37, 10.78, 42.8], [-0.07, 6.88, 42.74], [-5.25, 9.52, 42.74], [3.81, 8.2, 42.68], [-1.99, 12.72, 41.24], [-0.74, 8.85, 41.25], [3.15, 10.14, 41.24], [-5.88, 11.43, 41.23], [2.51, 5.61, 39.8], [-3.95, 12.05, 39.74], [1.22, 9.52, 39.74], [-2.65, 8.2, 39.68], [1.89, 7.55, 38.25], [-4.62, 14.02, 38.25], [-3.32, 10.14, 38.24], [0.59, 11.43, 38.24], [-1.37, 10.78, 36.81], [-0.07, 6.88, 36.75], [-5.25, 9.52, 36.75], [3.81, 8.2, 36.69], [-1.99, 12.72, 35.25], [-0.74, 8.85, 35.26], [3.15, 10.14, 35.25], [-5.88, 11.43, 35.24], [2.51, 5.61, 33.81], [-3.95, 12.05, 33.75], [1.22, 9.52, 33.75], [-2.65, 8.2, 33.69], [1.89, 7.55, 32.26], [-4.62, 14.02, 32.26], [-3.32, 10.14, 32.25], [0.59, 11.43, 32.25], [-1.37, 10.78, 30.81], [-0.07, 6.88, 30.76], [-5.25, 9.52, 30.76], [3.81, 8.2, 30.69], [-2.04, 12.69, 29.25], [-0.58, 8.91, 29.33], [3.13, 10.09, 29.21], [-5.95, 11.42, 29.25], [2.49, 5.63, 27.67], [-4.02, 11.95, 27.78], [1.19, 9.6, 27.67], [-2.52, 8.26, 27.93], [1.3, 7.48, 26.23], [-3.95, 14.1, 26.49], [-3.09, 10.1, 26.34], [0.88, 11.78, 26.34], [-1.37, 11.7, 24.96], [-4.66, 8.6, 24.87], [-1.62, 1.81, 48.72], [0.46, 2.5, 48.64], [-4.99, 8.28, 46.85], [-2.99, 3.13, 47.03], [0.72, 4.82, 47.22], [-8.61, 5.78, 47.27], [-0.09, 0.33, 45.58], [-6.74, 6.81, 45.8], [-1.31, 4.46, 45.75], [-5.24, 3.05, 45.78], [-0.7, 2.42, 44.26], [-7.19, 8.74, 44.17], [-5.89, 5.01, 44.26], [-2.02, 6.29, 44.22], [-3.95, 5.61, 42.8], [-2.66, 1.71, 42.74], [-7.83, 4.34, 42.74], [1.22, 3.03, 42.68], [-4.58, 7.55, 41.24], [-3.32, 3.68, 41.25], [0.56, 4.97, 41.24], [-8.47, 6.26, 41.23], [-0.08, 0.44, 39.8], [-6.54, 6.88, 39.74], [-1.37, 4.34, 39.74], [-5.24, 3.03, 39.68], [-0.7, 2.38, 38.25], [-7.2, 8.85, 38.25], [-5.91, 4.97, 38.24], [-2.0, 6.26, 38.24], [-3.95, 5.61, 36.81], [-2.66, 1.71, 36.75], [-7.83, 4.34, 36.75], [1.22, 3.03, 36.69], [-4.58, 7.55, 35.25], [-3.32, 3.68, 35.26], [0.56, 4.97, 35.25], [-8.47, 6.26, 35.24], [-0.08, 0.44, 33.81], [-6.54, 6.88, 33.75], [-1.37, 4.34, 33.75], [-5.24, 3.03, 33.69], [-0.7, 2.38, 32.26], [-7.2, 8.85, 32.26], [-5.91, 4.97, 32.25], [-2.0, 6.26, 32.25], [-3.95, 5.61, 30.81], [-2.66, 1.71, 30.76], [-7.83, 4.34, 30.76], [1.22, 3.03, 30.69], [-4.59, 7.53, 29.24], [-3.12, 3.77, 29.34], [0.57, 4.94, 29.21], [-8.54, 6.25, 29.27], [-0.09, 0.43, 27.68], [-6.62, 6.8, 27.81], [-1.36, 4.52, 27.65], [-5.12, 3.1, 28.02], [-1.57, 2.26, 26.56], [-6.58, 8.94, 26.48], [-5.65, 4.95, 26.42], [-1.63, 6.66, 26.21], [-4.0, 6.48, 24.96], [-2.02, 13.84, 24.86]], "largest_force_eV_per_A": 0.021}, "notes_on_the_results": {"known_limit": "Our DFT code often warns that a k-mesh, which is shifted off Γ, lacks the crystal's symmetry. For 107 bulk crystals with that warning, the HSE06 gaps were within 0.1 eV of VASP's. Its effect on the slabs is untested. ", "warnings": ["CdSnP₂'s bare levels, and so the dipole, are those of its partly filled plane, and may be far from a real surface's. So may the line-up, where the crystals hardly bond.", "The joined cell has rearranged, moving an atom of I in RbI by 1.7 Å, and another search could end elsewhere."]}, "run_times": ["structure search with the learned potential PET-MAD and D3 (178 atoms): 505 s on 16 vCPUs (AMD EPYC).", "r²SCAN+rVV10 potentials and edges of a bulk crystal in our DFT code, 2 runs (2 to 8 atoms): 3 to 12 s each on 16 vCPUs (AMD EPYC).", "HSE06 band edges of a bulk crystal in our DFT code, 2 runs (2 to 8 atoms): 5 to 9 s each on 16 vCPUs (AMD EPYC).", "r²SCAN+rVV10 relaxation of a slab in our DFT code, 3 runs (50 to 178 atoms): 31 to 810 s each on 16 vCPUs (AMD EPYC, Intel Xeon).", "r²SCAN+rVV10 single point of a slab in our DFT code, 3 runs (50 to 178 atoms): 23 to 203 s each on 16 vCPUs (AMD EPYC)."]}